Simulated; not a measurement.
{"material": "amorphous Si₃₂La₂₈Al₂₄Mg₁₆ oxide", "family": "silicate, aluminate and oxynitride glasses", "design": {"Al": 24, "Mg": 16, "Sr": 0, "La": 28, "Y": 0, "Sc": 0, "Ta": 0, "Ti": 0, "nitrogen": 0}, "nominal_atomic_percent": {"Si": 12.4, "La": 10.85, "Al": 9.3, "Mg": 6.2, "O": 61.24}, "method": "One small cell of this glass, which a learned potential quenched from the melt. r²SCAN in the DFT code relaxed the atoms without spin, in a cell whose volume the potential had set, and HSE06 was run on the result. A gap lies between a cell's highest filled and lowest empty levels at Γ, so tail and defect states count. The formation energy is from the elements' crystals and O₂ and N₂ molecules, with no correction. The quench is many orders of magnitude faster than any real melt's, and the glass has no hydrogen or pores, so a deposited film may be denser or lighter. This composition may crystallise or unmix when it is really melted.", "check_against_measurements": "None of these values has been checked against measurements.", "atoms_in_the_cell": {"Al": 7, "La": 9, "Mg": 5, "O": 49, "Si": 10}, "shows_crystalline_order": false, "formation_energy_ev_per_atom": -3.226, "r2scan_gap_ev": 4.625, "hse06_gap_ev": 5.698, "relaxation": {"converged": true, "steps": 8, "energy_change_ev": -0.088, "largest_force_left_ev_per_angstrom": 0.026}, "structure_from_the_learned_potential": {"cubic_cell_side_angstrom": 10.345, "positions_angstrom": {"Al": [[2.315, 7.267, 3.466], [0.225, 1.1, 5.537], [7.402, 5.908, 1.303], [7.445, 6.738, 8.547], [4.753, 2.225, 2.07], [10.333, 4.089, 5.169], [6.297, 8.406, 3.638]], "La": [[9.55, 8.608, 3.649], [1.424, 0.042, 0.453], [3.334, 6.415, 6.406], [4.751, 4.576, 9.368], [3.348, 10.261, 4.849], [7.683, 1.067, 1.287], [2.09, 6.736, 10.207], [7.09, 0.73, 5.025], [8.206, 2.937, 7.824]], "Mg": [[4.695, 8.621, 8.841], [10.277, 3.458, 0.046], [4.663, 1.421, 9.168], [7.547, 3.768, 3.607], [0.011, 7.933, 7.514]], "O": [[3.586, 8.974, 0.165], [1.054, 1.343, 3.974], [4.108, 6.762, 8.586], [5.265, 8.337, 2.206], [3.811, 5.612, 1.0], [7.425, 5.95, 6.999], [2.62, 8.709, 2.459], [8.436, 9.629, 9.887], [0.784, 2.21, 1.347], [9.364, 10.248, 5.245], [1.28, 4.643, 6.245], [0.701, 6.66, 2.968], [7.661, 0.478, 7.554], [0.245, 8.312, 0.581], [6.674, 8.326, 8.342], [6.074, 5.307, 2.356], [4.024, 0.492, 2.127], [1.096, 9.328, 8.495], [6.968, 5.695, 9.904], [7.511, 9.612, 3.171], [8.788, 4.979, 5.009], [9.379, 7.425, 5.902], [0.635, 5.089, 0.901], [5.433, 9.303, 4.863], [7.293, 7.12, 4.407], [5.936, 0.014, 9.581], [3.661, 6.139, 3.573], [8.605, 2.425, 10.045], [1.622, 0.614, 6.485], [9.807, 2.6, 5.986], [6.792, 3.122, 5.598], [5.61, 2.725, 7.921], [8.738, 5.11, 2.203], [4.956, 2.561, 0.363], [4.018, 3.626, 2.795], [8.942, 2.289, 3.106], [9.066, 7.328, 8.996], [2.437, 4.451, 8.784], [4.504, 4.45, 6.373], [6.325, 2.09, 2.878], [2.197, 8.007, 5.035], [1.21, 6.469, 7.96], [10.181, 4.127, 8.501], [2.727, 0.994, 8.956], [3.586, 9.435, 7.345], [8.13, 7.543, 1.209], [9.964, 0.161, 2.117], [4.627, 1.711, 5.657], [0.511, 4.133, 3.503]], "Si": [[4.403, 5.159, 2.461], [7.219, 9.837, 8.733], [2.259, 10.255, 7.821], [0.05, 5.223, 2.405], [5.285, 3.049, 6.3], [0.055, 1.671, 2.715], [1.146, 4.814, 7.873], [4.025, 9.217, 1.719], [9.084, 8.172, 0.06], [8.172, 6.384, 5.602]]}}, "structure_relaxed_by_dft": {"cubic_cell_side_angstrom": 10.345, "positions_angstrom": {"Al": [[2.318, 7.268, 3.488], [0.238, 1.112, 5.521], [7.411, 5.902, 1.296], [7.454, 6.719, 8.553], [4.759, 2.242, 2.07], [10.319, 4.092, 5.164], [6.278, 8.404, 3.65]], "La": [[9.55, 8.604, 3.676], [1.403, 0.058, 0.426], [3.346, 6.441, 6.417], [4.74, 4.568, 9.324], [3.339, 10.29, 4.833], [7.64, 1.024, 1.299], [2.113, 6.729, 10.204], [7.087, 0.729, 5.05], [8.197, 2.93, 7.853]], "Mg": [[4.683, 8.645, 8.854], [10.269, 3.467, 0.045], [4.679, 1.425, 9.169], [7.541, 3.759, 3.616], [0.011, 7.942, 7.496]], "O": [[3.57, 8.978, 0.181], [1.058, 1.344, 3.953], [4.097, 6.785, 8.596], [5.301, 8.373, 2.182], [3.834, 5.611, 0.992], [7.4, 5.914, 7.016], [2.661, 8.728, 2.519], [8.443, 9.611, 9.877], [0.78, 2.199, 1.337], [9.404, 10.226, 5.255], [1.246, 4.67, 6.247], [0.72, 6.677, 2.936], [7.677, 0.459, 7.56], [0.26, 8.313, 0.549], [6.676, 8.306, 8.334], [6.086, 5.303, 2.356], [4.049, 0.504, 2.125], [1.083, 9.357, 8.467], [6.96, 5.664, 9.897], [7.513, 9.602, 3.216], [8.757, 4.97, 5.003], [9.353, 7.397, 5.923], [0.64, 5.082, 0.894], [5.402, 9.305, 4.861], [7.254, 7.112, 4.443], [5.931, 0.0, 9.557], [3.695, 6.17, 3.573], [8.607, 2.413, 10.044], [1.638, 0.644, 6.482], [9.794, 2.595, 5.975], [6.783, 3.12, 5.603], [5.629, 2.698, 7.924], [8.75, 5.108, 2.198], [4.985, 2.559, 0.362], [4.04, 3.642, 2.809], [8.928, 2.267, 3.091], [9.075, 7.302, 8.987], [2.417, 4.453, 8.765], [4.521, 4.461, 6.436], [6.331, 2.093, 2.878], [2.158, 8.002, 5.054], [1.225, 6.498, 7.967], [10.147, 4.172, 8.503], [2.745, 0.978, 8.95], [3.564, 9.412, 7.329], [8.144, 7.528, 1.186], [9.969, 0.14, 2.118], [4.626, 1.719, 5.654], [0.52, 4.158, 3.507]], "Si": [[4.409, 5.169, 2.458], [7.221, 9.813, 8.729], [2.264, 10.264, 7.805], [0.065, 5.235, 2.395], [5.286, 3.048, 6.313], [0.044, 1.659, 2.699], [1.124, 4.842, 7.869], [4.031, 9.231, 1.726], [9.098, 8.155, 0.041], [8.145, 6.361, 5.619]]}}, "run_times": ["a learned potential's quench at 7 K/ps in LAMMPS, 4 melts to a run, 4 runs (397 to 400 atoms): 4,216 to 4,366 s each on 4 vCPUs (AMD EPYC).", "a learned potential's quench of 6 small cells in LAMMPS (80 atoms): 255 s on 4 vCPUs (AMD EPYC).", "r²SCAN relaxation, 6 runs (80 atoms): 41 to 71 s each on 16 vCPUs (AMD EPYC, Intel Xeon).", "r²SCAN single point, 6 runs (80 atoms): 6 to 23 s each on 16 vCPUs (AMD EPYC, Intel Xeon).", "HSE06 single point, 6 runs (80 atoms): 13 to 46 s each on 16 vCPUs (AMD EPYC, Intel Xeon)."]}